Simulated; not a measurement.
{"series": "Paramagnetic pairs with Sn on a site of Si in silicon, at the charge 0", "what_changes": "its partner (a small v is a vacancy)", "about": "These values are gathered from the members' own records, and the series may have further members that aren't given here. A pair of members is compared in the methods that have both. The methods disagree on it if two put it in opposite orders, each by more than any stated margin, and it's otherwise too close to tell if one is within that margin. Signs are counted likewise. A percentage is null where the mean size is within the margin. Agreement between methods doesn't show that they're right.", "quantities": [{"quantity": "the principal hyperfine coupling of ²⁹Si, for the shell and along the axis where it's largest in HSE06, in MHz", "methods_and_checks": ["These are calculated by DFT in VASP, in HSE06, a dielectric-dependent PBE0, r²SCAN and PBEsol, all at HSE06's static structure, with no spin–orbit coupling. Even in the hybrids, a small isotropic part can be off by tens of per cent or more for that reason, as each record's tests on radicals show. Each cell has one k-point. For the same spin density a coupling goes as 1/S. Against measured couplings, HSE06's median error in size was 7% for nuclei other than transition-metal guests' own, which passed our check, and 39% for those, which missed it: d³ and d⁵ ions were too small, and the d⁷ and d⁸ ions of Co, Ni and Cu too large."], "members": [{"member": "Au_Si, S = 1/2", "note": "its own record has a further note. The energy changes little in HSE06 as the spin is shared otherwise among its atoms, so a real centre may share it otherwise, or show an average.", "HSE06": -214.0, "DD-PBE0": -186.0, "r²SCAN": -209.0, "PBEsol": -159.0}, {"member": "Cu_i, S = 1/2", "note": "its spin is spread widely. In PBEsol this coupling differs between the one k-point and a mesh by 11% of the larger.", "HSE06": -81.4, "DD-PBE0": -77.7, "r²SCAN": -80.4, "PBEsol": -72.8}, {"member": "F_i, S = 1/2", "note": "never the lowest charge; its spin is spread widely. In PBEsol this coupling differs between the one k-point and a mesh by 10% of the larger.", "HSE06": -49.7, "DD-PBE0": -43.2, "r²SCAN": -47.5, "PBEsol": -35.1}, {"member": "Ga_Si, S = 1/2", "note": "its spin is spread widely. In PBEsol this coupling differs between the one k-point and a mesh by 13% of the larger.", "HSE06": -17.3, "DD-PBE0": -14.5, "r²SCAN": -18.5, "PBEsol": -13.0}, {"member": "H_i, S = 1/2", "note": "its one k-point may be rough; never the lowest charge. In PBEsol this coupling differs between the one k-point and a mesh by 34% of the larger.", "HSE06": -45.9, "DD-PBE0": -37.5, "r²SCAN": -42.4, "PBEsol": -25.9}, {"member": "In_Si, S = 1/2", "HSE06": -19.5, "DD-PBE0": -17.3, "r²SCAN": -21.8, "PBEsol": -15.6}, {"member": "N_Si, S = 1/2", "HSE06": -25.4, "DD-PBE0": -22.5, "r²SCAN": -24.4, "PBEsol": -19.5}, {"member": "N_i, S = 1/2", "note": "its one k-point may be rough. In PBEsol this coupling differs between the one k-point and a mesh by 21% of the larger.", "HSE06": -274.0, "DD-PBE0": -226.0, "r²SCAN": -285.0, "PBEsol": -168.0}, {"member": "v_Si, S = 1", "note": "another state is close", "HSE06": -95.9, "DD-PBE0": -83.5, "r²SCAN": -96.2, "PBEsol": -74.3}], "agreement": {"margin": 1.0, "all methods": {"on_each_member's_sign": {"agree": 9, "disagree": 0}, "on_each_pair's_order": {"agree": 36, "disagree": 0}}, "DD-PBE0 against HSE06": {"on_each_member's_sign": {"agree": 9, "disagree": 0}, "on_each_pair's_order": {"agree": 36, "disagree": 0}, "mean_difference": 12.8, "mean_absolute_difference_as_percent_of_the_mean_size": 14.0, "mean_absolute_difference_in_changes_between_members_as_percent_of_their_mean_size": 15.8}, "r²SCAN against HSE06": {"on_each_member's_sign": {"agree": 9, "disagree": 0}, "on_each_pair's_order": {"agree": 36, "disagree": 0}, "mean_difference": -0.233, "mean_absolute_difference_as_percent_of_the_mean_size": 3.3, "mean_absolute_difference_in_changes_between_members_as_percent_of_their_mean_size": 5.0}, "PBEsol against HSE06": {"on_each_member's_sign": {"agree": 9, "disagree": 0}, "on_each_pair's_order": {"agree": 36, "disagree": 0}, "mean_difference": 26.7, "mean_absolute_difference_as_percent_of_the_mean_size": 29.1, "mean_absolute_difference_in_changes_between_members_as_percent_of_their_mean_size": 33.8}}}]}